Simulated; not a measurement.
{"material": "Fd-3m ZnGa₂O₄(111) on P4₂/mmc PtS(110)", "family": "junctions of semiconductors and insulators", "design": {"substrate": "PtS", "film": "ZnGa2O4", "fit": 1}, "method": "One abrupt interface between two stoichiometric slabs in vacuum, at 0 K, with the film strained to the substrate. Indices are on the axes of each space group's standard setting. Each crystal was relaxed beforehand in r²SCAN+rVV10 in VASP. The learned potential PET-MAD ranked its faces and endings, and with D3 chose the arrangement, and but for magnetic metals and some other magnets set the film's thinning and inner displacements and each slab's far face, which DFT holds as they are. r²SCAN+rVV10 in our DFT code (PAW, 480 eV, dipole correction) relaxed up to 6 Å on each side of the interface, and the same atoms of each slab alone, for up to three pairs of endings. The values are those of the pair with the highest work of separation less the cost of its two cuts, which is the potential's less what the bare slabs gain in DFT. Band edges are those of the unstrained bulk crystals in HSE06, plus any spin–orbit shift from r²SCAN in VASP, lined up by the atoms' potentials in each slab's middle, and followed to the interface along any field there.", "check_against_measurements": {"summary": "The valence offsets were compared with published measurements on 103 pairs, whatever face was measured, and the conduction offsets on 40, many of them derived from measured gaps. They were 0.91 and 0.93 eV off (root mean square). Half of the valence offsets were within 0.38 eV, but 19 missed by over 1 eV, and the worst by 3.9 eV. Sorted afterwards, those with a face that is said to be made neutral by a partly filled plane, or with a warning of a field, did no better than predicting no change, and those with a gap of over 6 eV were about 1.2 eV off. The work and the dipole are unchecked. About a fifth of the library was added after this comparison: most of its magnets, ordered alloys and semimetals, every crystal of over 24 atoms, and those with Pr, Nd or a noble gas.", "properties": {"valence offset": {"bar": "missed, with a mean error in a change of 0.92 eV, against a bar of 0.35 and 1.76 for predicting no change", "least_change_taken_as_resolved": "0.95 eV"}, "conduction offset": {"bar": "missed, with a mean error in a change of 0.70 eV, against a bar of 0.35 and 1.42 for predicting no change", "least_change_taken_as_resolved": "0.95 eV"}}}, "known_limit": "Our DFT code often warns that a k-mesh, which is shifted off Γ, lacks the crystal's symmetry. For 107 bulk crystals with that warning, the HSE06 gaps were within 0.1 eV of VASP's. Its effect on the slabs is untested.", "warnings": ["Nothing tests how far the two crystals would react in time, or whether this interface could be grown. Other faces, endings or oxygen contents can give very different values."], "caution": "Some of these results are doubtful; see the notes after them.", "substrate": {"formula": "PtS", "space_group": "P4_2/mmc", "lattice_lengths_A": [3.476, 3.476, 6.121], "face": "(110)", "cells_in_the_ending": 1, "outer_planes_before_relaxing": "Pt, S₂ at 1.2 Å, Pt₂ at 2.5 Å (the cut goes through a plane of Pt₂, and leaves it partly filled, with Pt)", "on_the_relaxed_bare_face": "each element's outermost atom lies at a depth of 0.0 Å for Pt and 0.0 Å for S", "hse06_gap_eV": 1.57, "r2scan_rvv10_gap_without_spin_orbit_coupling_eV": 0.8, "spin_orbit_coupling_included": true, "bare_ionisation_energy_eV": 6.25, "bare_electron_affinity_eV": 4.69}, "film": {"formula": "ZnGa2O4", "space_group": "Fd-3m", "lattice_lengths_A": [8.322, 8.322, 8.322], "face": "(111)", "cells_in_the_ending": 2, "outer_planes_before_relaxing": "Ga, Zn₂ at 0.6 Å, O₈ at 1.3 Å, Ga₆ at 2.4 Å", "on_the_relaxed_bare_face": "each element's outermost atom lies at a depth of 0.0 Å for Ga, 0.7 Å for Zn and 0.8 Å for O", "note": "The lattice lengths are the unstrained crystal's, and the bare levels the strained film's.", "hse06_gap_eV": 4.42, "r2scan_rvv10_gap_without_spin_orbit_coupling_eV": 3.2, "spin_orbit_coupling_included": true, "bare_ionisation_energy_eV": 6.49, "bare_electron_affinity_eV": 2.08}, "fit": "2 cells of ZnGa₂O₄(111) on 2 of PtS(110), with [1-10] along [001], in 60.2 Å² and 184 atoms; the film is strained by +4.0% and −3.5% in the plane and +0.0% along its normal", "values": {"valence_offset_eV": -1.72, "conduction_offset_eV": 1.13, "work_of_separation_J_per_m2": 1.78, "shortest_distance_across_A": 2.06, "interface_dipole_eV": -1.48, "alignment": "straddling (type I), with the lower conduction edge in PtS and the higher valence edge in PtS"}, "standard_errors": {"valence_offset_eV": 0.07, "conduction_offset_eV": 0.07, "interface_dipole_eV": 0.07}, "definitions": {"valence_offset_eV": "The film's valence edge less the substrate's.", "conduction_offset_eV": "The film's conduction edge less the substrate's.", "work_of_separation_J_per_m2": "The energy to part the interface into two relaxed slabs, with the film still strained.", "shortest_distance_across_A": "The shortest distance between an atom of the substrate and one of the film.", "interface_dipole_eV": "How far joining raises the film's levels against the substrate's, from where a common vacuum level puts them.", "standard_errors": "Rough allowances for tied endings, a field in a slab, charge in r²SCAN's bands or a semimetal's gap on the k-mesh. They aren't statistical, and leave out the method's own error."}, "search": ["the learned potential PET-MAD, with D3's dispersion, relaxed 32 placings, and has a work of separation of 1.75 J/m² for this one", "PtS ends, before relaxing and in one cell of its face, in Pt, S₂ at 1.2 Å, Pt₂ at 2.5 Å (the cut goes through a plane of Pt₂, and leaves it partly filled, with Pt)", "ZnGa₂O₄(111) is made neutral by a partly filled outer plane, and ends, before relaxing and in 2 cells of its face, in Ga, Zn₂ at 0.6 Å, O₈ at 1.3 Å, Ga₆ at 2.4 Å"], "other_endings": [], "bonding": "shortest distance across 2.06 Å (O–Pt, the film's atom first); contacts within 1.17 times their covalent radii and 0.7 Å of both atoms' shortest: O–Pt 5.0 per nm² at 2.06–2.17 Å, Zn–S 1.7 per nm² at 2.48 Å, Ga–Pt 3.3 per nm² at 2.58–2.67 Å, Zn–Pt 1.7 per nm² at 2.81 Å", "structure": {"cell_A": [[0.0, 6.121, 0.0], [-9.833, 0.0, 0.0], [0.0, 0.0, 53.76]], "symbols": "Pt S S Pt Pt S S Pt Pt S S Pt Pt S S Pt Pt S S Pt Pt S S Pt Pt S S Pt Pt S S Pt Pt S S Pt Pt S S Pt Pt S S Pt Pt S S Pt Pt S S Pt Pt S S Pt Pt S S Pt Pt S S Pt Pt S S Pt Pt S S Pt Ga Zn Zn O O O O O O O O Ga Ga Ga Ga Ga Ga O O O O O O O O Zn Zn Ga Ga Zn Zn O O O O O O O O Ga Ga Ga Ga Ga Ga O O O O O O O O Zn Zn Ga Ga Zn Zn O O O O O O O O Ga Ga Ga Ga Ga Ga O O O O O O O O Zn Zn Ga Ga Zn Zn O O O O O O O O Ga Ga Ga Ga Ga Ga O O O O O O O O Zn Zn Ga", "substrate_atoms": 72, "positions_from_the_learned_potential_A": [[-1.62, 5.68, 6.88], [-5.12, 1.29, 6.95], [-4.73, 4.38, 6.96], [-3.78, 6.05, 8.32], [-1.17, 2.95, 8.21], [-2.5, 1.51, 9.49], [-2.41, 4.54, 9.51], [-1.21, 6.11, 10.7], [-3.67, 3.05, 10.74], [-4.92, 1.53, 11.94], [-4.92, 4.59, 11.94], [-3.69, 0.0, 13.17], [-1.23, 3.06, 13.17], [-2.46, 1.53, 14.4], [-2.46, 4.59, 14.4], [-1.23, 0.0, 15.63], [-3.69, 3.06, 15.63], [-4.92, 1.53, 16.86], [-4.92, 4.59, 16.86], [-3.69, 0.0, 18.09], [-1.23, 3.06, 18.09], [-2.46, 1.53, 19.31], [-2.46, 4.59, 19.31], [-1.23, 0.0, 20.54], [-3.69, 3.06, 20.54], [-4.92, 1.53, 21.77], [-4.92, 4.59, 21.77], [-3.69, 6.11, 23.0], [-1.24, 3.05, 23.01], [-2.46, 1.49, 24.23], [-2.53, 4.55, 24.24], [-1.21, 5.95, 25.54], [-3.86, 3.02, 25.42], [-5.1, 1.56, 26.71], [-5.09, 4.52, 26.68], [-1.46, 2.36, 26.55], [-6.53, 5.68, 6.88], [-0.2, 1.29, 6.95], [-9.65, 4.38, 6.96], [-8.7, 6.05, 8.32], [-6.08, 2.95, 8.21], [-7.42, 1.51, 9.49], [-7.32, 4.54, 9.51], [-6.13, 6.11, 10.7], [-8.59, 3.05, 10.74], [0.0, 1.53, 11.94], [0.0, 4.59, 11.94], [-8.6, 0.0, 13.17], [-6.15, 3.06, 13.17], [-7.37, 1.53, 14.4], [-7.37, 4.59, 14.4], [-6.15, 0.0, 15.63], [-8.6, 3.06, 15.63], [-9.83, 1.53, 16.86], [-9.83, 4.59, 16.86], [-8.6, 0.0, 18.09], [-6.15, 3.06, 18.09], [-7.37, 1.53, 19.31], [-7.37, 4.59, 19.31], [-6.15, 0.0, 20.54], [-8.6, 3.06, 20.54], [-9.83, 1.53, 21.77], [-9.83, 4.59, 21.77], [-8.63, 6.12, 23.02], [-6.12, 3.07, 23.0], [-7.3, 1.52, 24.18], [-7.37, 4.59, 24.22], [-6.12, 6.11, 25.42], [-8.41, 3.0, 25.55], [-9.33, 1.16, 26.6], [-0.19, 4.26, 26.74], [-6.59, 3.07, 27.68], [-0.63, 3.12, 46.88], [-4.12, 3.12, 46.13], [-8.83, 0.06, 46.19], [-4.75, 4.79, 45.88], [-2.18, 3.12, 45.98], [-4.75, 1.46, 45.88], [-9.73, 1.7, 46.09], [-7.11, 0.06, 45.72], [-9.73, 4.55, 46.09], [-7.2, 3.12, 45.72], [-2.19, 0.06, 45.73], [-1.46, 4.73, 44.72], [-8.68, 3.12, 44.6], [-1.47, 1.52, 44.72], [-6.33, 1.57, 44.85], [-3.93, 0.06, 44.92], [-6.33, 4.67, 44.85], [-0.59, 3.12, 43.85], [-5.5, 0.06, 43.73], [-2.93, 1.45, 43.53], [-5.6, 3.12, 43.63], [-2.93, 4.79, 43.54], [-7.89, 4.49, 43.52], [-0.61, 0.06, 43.65], [-7.89, 1.75, 43.52], [-3.8, 3.12, 42.93], [-8.62, 0.06, 42.91], [-7.0, 3.12, 42.34], [-2.16, 0.06, 42.35], [-0.51, 3.12, 41.74], [-5.42, 0.06, 41.8], [-1.33, 4.81, 41.09], [-8.51, 3.12, 41.06], [-1.33, 1.43, 41.09], [-6.25, 1.75, 41.09], [-3.59, 0.06, 41.06], [-6.24, 4.49, 41.09], [-3.69, 3.12, 40.97], [-8.61, 0.06, 40.97], [-7.82, 4.65, 39.93], [-5.36, 3.12, 39.93], [-7.82, 1.59, 39.94], [-2.9, 1.59, 39.93], [-0.45, 0.06, 39.93], [-2.91, 4.65, 39.94], [-7.03, 3.12, 38.9], [-2.12, 0.06, 38.9], [-9.4, 1.43, 38.78], [-2.22, 3.12, 38.81], [-9.4, 4.81, 38.78], [-4.48, 4.49, 38.78], [-7.13, 0.06, 38.81], [-4.48, 1.75, 38.78], [-0.39, 3.12, 38.14], [-5.31, 0.06, 38.14], [-3.72, 3.12, 37.53], [-8.64, 0.06, 37.53], [-7.06, 3.12, 36.93], [-2.14, 0.06, 36.93], [-7.89, 4.81, 36.29], [-5.23, 3.12, 36.26], [-7.88, 1.43, 36.29], [-2.97, 1.75, 36.29], [-0.31, 0.06, 36.26], [-2.97, 4.49, 36.29], [-0.42, 3.12, 36.17], [-5.33, 0.06, 36.17], [-4.54, 4.65, 35.13], [-2.09, 3.12, 35.13], [-4.54, 1.59, 35.13], [-9.46, 1.59, 35.13], [-7.0, 0.06, 35.13], [-9.46, 4.65, 35.13], [-3.75, 3.12, 34.09], [-8.67, 0.06, 34.09], [-6.12, 1.43, 33.98], [-8.77, 3.12, 34.01], [-6.12, 4.81, 33.98], [-1.2, 4.49, 33.98], [-3.86, 0.06, 34.01], [-1.2, 1.75, 33.98], [-6.94, 3.12, 33.3], [-2.02, 0.06, 33.34], [-0.39, 3.13, 32.73], [-5.34, 0.06, 32.74], [-3.72, 3.12, 32.15], [-8.63, 0.05, 32.16], [-4.51, 4.8, 31.51], [-1.9, 3.13, 31.47], [-4.52, 1.43, 31.53], [-9.4, 1.75, 31.52], [-6.82, 0.05, 31.44], [-9.4, 4.49, 31.5], [-6.87, 3.13, 31.3], [-1.96, 0.04, 31.35], [-1.12, 4.62, 30.33], [-8.52, 3.12, 30.27], [-1.13, 1.62, 30.39], [-6.05, 1.55, 30.32], [-3.65, 0.05, 30.37], [-6.06, 4.68, 30.3], [-0.36, 3.1, 29.39], [-5.25, 0.05, 29.36], [-2.73, 1.43, 29.21], [-5.24, 3.12, 29.24], [-2.67, 4.86, 29.04], [-7.59, 4.48, 29.03], [-0.44, 0.07, 29.25], [-7.58, 1.76, 29.09], [-3.38, 3.13, 28.5], [-8.42, 0.05, 28.62], [-1.91, 0.17, 28.02]], "relaxed_positions_A": [[-1.62, 5.68, 6.88], [-5.12, 1.29, 6.95], [-4.73, 4.38, 6.96], [-3.78, 6.05, 8.32], [-1.17, 2.95, 8.21], [-2.5, 1.51, 9.49], [-2.41, 4.54, 9.51], [-1.21, 6.11, 10.7], [-3.67, 3.05, 10.74], [-4.92, 1.53, 11.94], [-4.92, 4.59, 11.94], [-3.69, 0.0, 13.17], [-1.23, 3.06, 13.17], [-2.46, 1.53, 14.4], [-2.46, 4.59, 14.4], [-1.23, 0.0, 15.63], [-3.69, 3.06, 15.63], [-4.92, 1.53, 16.86], [-4.92, 4.59, 16.86], [-3.69, 0.0, 18.09], [-1.23, 3.06, 18.09], [-2.46, 1.53, 19.31], [-2.46, 4.59, 19.31], [-1.23, 0.0, 20.54], [-3.69, 3.06, 20.54], [-4.92, 1.53, 21.77], [-4.92, 4.59, 21.77], [-3.69, 6.11, 23.0], [-1.26, 3.05, 22.99], [-2.45, 1.49, 24.23], [-2.52, 4.54, 24.23], [-1.18, 5.95, 25.51], [-3.87, 3.01, 25.42], [-5.11, 1.55, 26.72], [-5.09, 4.51, 26.69], [-1.5, 2.34, 26.63], [-6.53, 5.68, 6.88], [-0.2, 1.29, 6.95], [-9.65, 4.38, 6.96], [-8.7, 6.05, 8.32], [-6.08, 2.95, 8.21], [-7.42, 1.51, 9.49], [-7.32, 4.54, 9.51], [-6.13, 6.11, 10.7], [-8.59, 3.05, 10.74], [0.0, 1.53, 11.94], [0.0, 4.59, 11.94], [-8.6, 0.0, 13.17], [-6.15, 3.06, 13.17], [-7.37, 1.53, 14.4], [-7.37, 4.59, 14.4], [-6.15, 0.0, 15.63], [-8.6, 3.06, 15.63], [-9.83, 1.53, 16.86], [-9.83, 4.59, 16.86], [-8.6, 0.0, 18.09], [-6.15, 3.06, 18.09], [-7.37, 1.53, 19.31], [-7.37, 4.59, 19.31], [-6.15, 0.0, 20.54], [-8.6, 3.06, 20.54], [-9.83, 1.53, 21.77], [-9.83, 4.59, 21.77], [-8.61, 6.13, 23.01], [-6.14, 3.07, 22.99], [-7.31, 1.51, 24.2], [-7.39, 4.59, 24.22], [-6.11, 6.1, 25.41], [-8.46, 3.0, 25.58], [-9.35, 1.17, 26.62], [-0.22, 4.27, 26.75], [-6.59, 3.07, 27.7], [-0.61, 3.13, 46.9], [-4.1, 3.12, 46.16], [-8.81, 0.07, 46.22], [-4.73, 4.79, 45.9], [-2.16, 3.12, 46.0], [-4.73, 1.46, 45.9], [-9.71, 1.7, 46.11], [-7.09, 0.06, 45.75], [-9.71, 4.55, 46.11], [-7.18, 3.13, 45.74], [-2.17, 0.07, 45.75], [-1.44, 4.73, 44.74], [-8.66, 3.13, 44.63], [-1.45, 1.53, 44.74], [-6.31, 1.58, 44.87], [-3.91, 0.07, 44.95], [-6.31, 4.68, 44.87], [-0.57, 3.13, 43.87], [-5.48, 0.07, 43.75], [-2.91, 1.45, 43.56], [-5.58, 3.13, 43.65], [-2.91, 4.8, 43.56], [-7.87, 4.49, 43.54], [-0.59, 0.07, 43.68], [-7.87, 1.76, 43.54], [-3.78, 3.13, 42.95], [-8.6, 0.07, 42.93], [-6.98, 3.13, 42.36], [-2.14, 0.07, 42.37], [-0.49, 3.13, 41.76], [-5.4, 0.07, 41.82], [-1.31, 4.82, 41.11], [-8.49, 3.12, 41.08], [-1.31, 1.44, 41.11], [-6.23, 1.75, 41.11], [-3.57, 0.06, 41.08], [-6.22, 4.5, 41.11], [-3.67, 3.12, 41.0], [-8.59, 0.06, 41.0], [-7.8, 4.65, 39.96], [-5.34, 3.12, 39.96], [-7.8, 1.6, 39.96], [-2.88, 1.59, 39.96], [-0.43, 0.06, 39.96], [-2.89, 4.66, 39.96], [-7.01, 3.13, 38.92], [-2.1, 0.06, 38.92], [-9.38, 1.43, 38.8], [-2.2, 3.13, 38.83], [-9.38, 4.81, 38.8], [-4.46, 4.5, 38.8], [-7.11, 0.07, 38.83], [-4.46, 1.75, 38.8], [-0.37, 3.12, 38.16], [-5.29, 0.06, 38.16], [-3.7, 3.13, 37.56], [-8.62, 0.06, 37.56], [-7.04, 3.13, 36.95], [-2.12, 0.06, 36.95], [-7.87, 4.82, 36.31], [-5.21, 3.12, 36.28], [-7.86, 1.44, 36.31], [-2.95, 1.75, 36.31], [-0.29, 0.06, 36.28], [-2.95, 4.5, 36.31], [-0.4, 3.12, 36.19], [-5.31, 0.06, 36.19], [-4.52, 4.65, 35.15], [-2.07, 3.12, 35.15], [-4.52, 1.6, 35.15], [-9.44, 1.59, 35.15], [-6.98, 0.06, 35.15], [-9.44, 4.66, 35.15], [-3.73, 3.13, 34.11], [-8.65, 0.06, 34.11], [-6.1, 1.43, 34.0], [-8.75, 3.13, 34.03], [-6.1, 4.81, 34.0], [-1.18, 4.5, 34.0], [-3.84, 0.07, 34.03], [-1.18, 1.75, 34.0], [-6.92, 3.12, 33.32], [-2.0, 0.06, 33.37], [-0.38, 3.14, 32.76], [-5.32, 0.06, 32.76], [-3.7, 3.12, 32.18], [-8.62, 0.06, 32.18], [-4.5, 4.8, 31.53], [-1.88, 3.14, 31.5], [-4.51, 1.43, 31.56], [-9.38, 1.76, 31.54], [-6.81, 0.05, 31.46], [-9.38, 4.49, 31.51], [-6.86, 3.13, 31.31], [-1.95, 0.04, 31.38], [-1.11, 4.64, 30.35], [-8.52, 3.12, 30.28], [-1.12, 1.62, 30.42], [-6.04, 1.55, 30.34], [-3.64, 0.06, 30.4], [-6.05, 4.68, 30.32], [-0.35, 3.1, 29.41], [-5.25, 0.06, 29.39], [-2.73, 1.45, 29.28], [-5.24, 3.12, 29.25], [-2.66, 4.89, 29.08], [-7.57, 4.46, 29.04], [-0.42, 0.08, 29.28], [-7.56, 1.76, 29.09], [-3.35, 3.15, 28.59], [-8.42, 0.05, 28.63], [-1.92, 0.21, 28.04]], "largest_force_eV_per_A": 0.031}, "notes_on_the_results": {"warnings": ["PtS's bare levels, and so the dipole, are those of its partly filled plane, and may be far from a real surface's. So may the line-up, where the crystals hardly bond.", "The slab of ZnGa₂O₄ carries a field, by which its levels are put 0.43 eV lower at the interface than in its middle. The values are less sure for that.", "Alone, the slab of ZnGa₂O₄ has states deep in its gap, as a face that isn't fully reconstructed does. Its bare levels, the dipole and the work may therefore be far from a real surface's, and so may the line-up where the crystals hardly bond.", "The joined cell has rearranged, moving an atom of Pt in PtS by 1.5 Å, and another search could end elsewhere.", "Alone, the slab of PtS has rearranged, moving an atom of Pt by 1.2 Å. Its bare levels are that slab's, and the work is measured against it."]}, "run_times": ["structure search with the learned potential PET-MAD and D3 (184 atoms): 550 s on 16 vCPUs (AMD EPYC).", "r²SCAN+rVV10 potentials and edges of a bulk crystal in our DFT code, 2 runs (4 to 14 atoms): 4 to 8 s each on 16 vCPUs (AMD EPYC, Intel Xeon).", "HSE06 band edges of a bulk crystal in our DFT code, 2 runs (4 to 14 atoms): 8 to 18 s each on 16 vCPUs (Intel Xeon).", "r²SCAN+rVV10 relaxation of a slab in our DFT code, 3 runs (72 to 184 atoms): 86 to 989 s each on 16 vCPUs (AMD EPYC).", "r²SCAN+rVV10 single point of a slab in our DFT code, 3 runs (72 to 184 atoms): 32 to 226 s each on 16 vCPUs (AMD EPYC)."]}